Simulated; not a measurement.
{"capacitor": "A film of wurtzite GaN (0001), 8 cation planes thick, at the polar bulk's lattice, between Nb-ended NbN(111) electrodes", "model": "It's a periodic stack at 0 K, which starts as one domain with abrupt, coherent interfaces, though the search may move their outermost anions. One slab of the electrode joins the film's top to the next image's bottom, which shorts the capacitor. The cell's area is 8.8 Å², each plane has 1 of the film's cations, and the electrodes are strained onto it. Unless a change is named, the film starts stoichiometric, in whole bilayers. Polarisation is counted from the flat, layered form's, so it points to the metal-polar face.", "method": "Plane-wave PAW DFT in VASP 6.6.1 at 520 eV, with 16 irreducible k-points, Gaussian smearing of 0.15 eV and no spin. For each face the learned potential PET-MAD proposed structures, from a basin-hopping search of the registry and the outermost atoms' places, at one orientation of the electrode. Where it found several low ones, they were ranked by three DFT steps each, in a film of 6 cation planes whose middle was held as in the bulk. The whole stack's atoms and its third cell vector were then relaxed in r²SCAN+rVV10, with PET-MAD proposing the steps. Every other method is a single point on that structure. A barrier is the distance from the Fermi level to the film's band edge, extrapolated to its outermost cations along the straight line of the electrostatic potential at its middle's atoms, whose slope is the field. In a polar (001) fluorite that line is fitted with a tail from each face, which falls to 31% a plane, so its field is the one that the middle would have without the faces' distortions. r²SCAN+rVV10's edges are those of a crystal that repeats the film's middle, on a Γ-centred mesh and without spin–orbit coupling. Each other method's edges are those, moved by its difference from r²SCAN+rVV10 in the bulk. r²SCAN+rVV10, PBEsol, LDA and RPBE, whose gaps are too small, are each self-consistent in the whole stack. The values with HSE06's edges keep r²SCAN+rVV10's potential and Fermi level in the stack. Here HSE06 is also self-consistent in the whole stack, electrode included, on a coarser mesh of 5 irreducible k-points. Its difference from r²SCAN+rVV10 on that mesh is added to r²SCAN+rVV10's values on the usual one. A hybrid isn't reliable in metals, so neither HSE06 value is a reference for the other. As a second code, Quantum ESPRESSO 7.5 repeats PBEsol on the same structure and k-points, with PseudoDojo's norm-conserving pseudopotentials at 84 Ry.", "known_errors": "These ideal interfaces miss our marks against measured ones, which are rough, oxidised and full of defects. Our 52 barriers with HSE06's edges are a mean of 0.6 eV (28%) off, counting three that we couldn't calculate as wholly wrong, and their changes between electrodes 0.47 eV (94%), with 71% of signs right. In GaN the Fermi level always came out too near the valence band, by up to 1.2 eV. In our own tests, HSE06 in the whole stack differed from its edges alone by a mean of 0.15 eV, and by up to 0.7 (25%). An electrode twice as thick moved two stacks' barriers by up to 0.07 eV (3%), and Quantum ESPRESSO matched VASP's PBEsol barriers to a mean of 0.01 eV (under 1%). Faces of nearly the same energy can have very different barriers, and the search can miss a lower one. Between HfO₂, Hf₀.₅Zr₀.₅O₂ and ZrO₂ on one electrode, beyond the usual shift between those films, 30% of the barriers differed by over 0.25 eV (14% of their mean), and the worst by 2.5 eV, which can reverse the change on switching. So such a difference may come from the face that was found, and not from the film or electrode.", "numerical_checks": "The relaxation took 6 DFT points, and left a largest force of 0.018 eV/Å. A single point with spin ended with no moment over 0.05 µB. A finer k-mesh moves PBEsol's barriers by up to 0.020 eV (1.0% of its gap), and the voltage across the film from -0.535 to -0.509 V (by 5%).", "doubts": ["Some of these results are doubtful; see the notes after them."], "the_film's_bulk": {"lattice": "stress-free", "atoms_in_its_cell": 4, "that_cell's_r²SCAN+rVV10_edges_A": [3.181, 3.181, 5.181], "angles_deg": [90.0, 90.0, 120.0], "gaps_eV": {"r²SCAN+rVV10": 2.32, "PBEsol": 1.91, "LDA": 1.96, "RPBE": 2.01, "TASK": 3.0, "HSE06": 3.25}, "the_polar_phase's_r²SCAN+rVV10_polarisation_across_the_film_uC_per_cm2": 133.9, "its_PBEsol_optical_permittivity": 5.9}, "the_electrodes": {"crystal": "rock-salt NbN", "face": "Nb-ended NbN(111)", "r²SCAN+rVV10_bulk_a_b_c_A": [4.403, 4.403, 4.403], "principal_strains_to_fit_the_film_percent": [2.2, 2.2], "atomic_planes": 7, "atoms_in_its_first_plane": {"Nb": 1}}, "outcome_polarised_upwards": "It stays polar, with 99% of the bulk's polarisation across its middle.", "barriers_at_the_bottom_and_top_eV": {"HSE06's edges on r²SCAN+rVV10's line-up": {"for_electrons": [1.02, 0.56], "for_holes": [2.25, 2.72]}, "r²SCAN+rVV10": {"for_electrons": [0.65, 0.19], "for_holes": [1.69, 2.15]}, "PBEsol": {"for_electrons": [0.48, -0.06], "for_holes": [1.46, 1.99]}, "LDA": {"for_electrons": [0.52, -0.03], "for_holes": [1.47, 2.02]}, "RPBE": {"for_electrons": [0.51, 0.01], "for_holes": [1.53, 2.02]}, "HSE06 in the whole stack": {"for_electrons": [1.0, 0.62], "for_holes": [2.28, 2.65]}, "PBEsol in Quantum ESPRESSO": {"for_electrons": [0.47, -0.07], "for_holes": [1.48, 2.02]}}, "upward_field_in_the_film_MV_per_cm": {"r²SCAN+rVV10": -2.6, "PBEsol": -3.0, "LDA": -3.1, "RPBE": -2.8, "HSE06 in the whole stack": -2.1, "PBEsol in Quantum ESPRESSO": -3.0}, "barriers_on_the_coarser_mesh_eV": {"r²SCAN+rVV10": {"for_electrons": [0.53, 0.43], "for_holes": [1.82, 1.91]}, "HSE06": {"for_electrons": [0.87, 0.86], "for_holes": [2.4, 2.41]}}, "notes_on_the_results": {"doubts": ["In this stack, the top face reacted in the search and isn't abrupt, as the electrode took 1 of the film's N in each cell, against 1 of its cations in a plane.", "In this stack, in r²SCAN+rVV10 a band edge at a face is within 0.3 eV of the Fermi level or past it, so carriers may spill into the film and screen it more than they would with the true gap.", "The coarser k-mesh moves r²SCAN+rVV10's barriers by up to 0.24 eV (10% of its gap), so HSE06's difference from it there may not carry over to the usual one."]}, "run_times": ["search for an interface's structure with the learned potential PET-MAD, 2 runs (15 atoms): 71 to 81 s each on 32 vCPUs (AMD EPYC).", "first relaxation of a capacitor with the learned potential PET-MAD, 5 runs (19 to 23 atoms): 13 to 17 s each on 8 vCPUs (AMD EPYC, Intel Xeon).", "PBEsol single points of a capacitor, and of a crystal that repeats its film's middle, in Quantum ESPRESSO (23 atoms): 135 s on 32 vCPUs (Intel Xeon)."]}